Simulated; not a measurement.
{"property": "nucleation of a metal on a surface: a small cluster, flat against heaped", "metal": "Cu", "atoms": 6, "substrate": "Ti(0001)", "series": ["Cu clusters on Ti(0001), by the number of atoms", "Clusters of 6 atoms on Ti(0001), by the metal", "Clusters of 6 Cu atoms, by the substrate"], "slab": "The slab was cut from the bulk crystal, and its lowest 32 atoms are held. Its cell has 64 atoms.", "method": "Plane-wave PAW DFT, with a dipole correction, a 3×3 k-mesh and 0.15 eV of Gaussian smearing, from which the energies are extrapolated to none. PBEsol (cutoff 420 eV) chose the structures. r²SCAN+rVV10 (450 eV) and RPBE (420 eV) relaxed those again wherever they give a value, with no wider search. Each of these has its own lattice constant, with r²SCAN+rVV10's c/a. In the DFT code each final energy had a search for lower electronic states with collinear spins, which doesn't try every magnetic order. There is no spin–orbit, zero-point or thermal term, and no vibrations were calculated. The free atom is in each method's lowest state, which needn't be the real atom's.", "search": "The learned potentials PET-MAD-S v1.6.0 and PET-OMat-S v1.0.0 (with D3) relaxed 200 random, grown and altered starts, and any that split or came within 4.3 Å of its periodic image was dropped. PBEsol at 420 eV on a 2×2 k-mesh shifted off Γ began to relax 20 of their low structures, and went on with 8, of which 4 had the full settings. A potential also chose some of the relaxations' steps, but every structure here ends on DFT's own forces (at most 0.06 eV/Å, or 0.08 in the other relaxed methods).", "definitions": "A cluster is heaped if an atom sits on top of others, or stands over 1.2 Å above one and clearly further from the slab, so an upright one counts. Any other is called flat, and can be tilted, puckered or even three-dimensional. Either may be a saddle. One under which a bond of the slab has parted counts apart, as reacted. Reactions, alloying and defects weren't searched for. But for their difference, the energies are of the lower of flat and heaped, and a positive binding is a gain.", "known_errors": "This method missed our own marks against measurements. In r²SCAN+rVV10, dimers' binding on metals had a median error of 47% (0.09 eV; always guessing the measured median gives 34%), too strong in 6 of 14, with the right sign in 10 of 11 changes over 0.1 eV. Lone atoms' binding, nearly all on metals, had a median error of 26% (0.53 eV; always guessing the measured median gives 15%), too strong in 21 of 26, with the right sign in 48 of 62 changes over 0.1 eV. Whether the flat cluster of six is the lower gave the observed wetting in 50 of 59 pairs, and wrongly said 'wets' in 9 and 'does not wet' in 0, while guessing that metals alone are wetted gets 50. No nitride, silica or passivated face was among these. A search of twice the effort from another seed, on 25 random pairs of this sort, ended over 0.1 eV lower for 8 of 129 structures and as much higher for 1 (by at most 1.2 eV, or 11% of that one's binding against free atoms). It found 6 forms that the first hadn't, and missed 3. With a denser mesh (and a metal one layer thicker) or a wider sheet, the binding per atom of 12 clusters of four against free atoms moved by at most 0.09 eV (2%). Heaped less flat moved by at most 0.11 eV (10% of its mean size), but for one case whose new search missed the lowest heap, by 2.0 eV.", "doubts": ["Some of these results are doubtful; see the notes after them."], "energies_eV": {"heaped less flat, for the whole cluster (positive if flat is lower)": {"PBEsol": 1.33, "r²SCAN+rVV10": 1.27, "RPBE": 1.23}, "binding per atom, against lone adatoms": {"PBEsol": 0.22, "r²SCAN+rVV10": 0.41, "RPBE": 0.2}, "binding of the last atom, against a lone adatom": {"PBEsol": 0.28, "r²SCAN+rVV10": 0.64, "RPBE": 0.28}, "energy per atom over the bulk metal": {"PBEsol": -0.03, "r²SCAN+rVV10": 0.12, "RPBE": -0.19}, "binding per atom, against free atoms": {"PBEsol": 4.1, "r²SCAN+rVV10": 4.02, "RPBE": 3.23}, "binding against two clusters, of 4 and 2 atoms": {"PBEsol": 0.27, "r²SCAN+rVV10": 0.62, "RPBE": 0.24}, "binding against two clusters, of 3 and 3 atoms": {"PBEsol": 0.34, "r²SCAN+rVV10": 0.75, "RPBE": 0.35}}, "agreement_on_the_sign": {"heaped less flat, for the whole cluster (positive if flat is lower)": "all 3 methods agree", "binding per atom, against lone adatoms": "all 3 methods agree"}, "structures_in_PBEsol": {"surface_cell_ang": [[11.6, 0.0], [5.8, 10.05]], "flat": {"shape": "planar", "raised_atoms": 0, "distances_between_neighbours_ang": [2.5, 2.5, 2.5, 2.54, 2.55, 2.55, 2.59, 2.6, 2.6], "each_atom's_nearest_in_the_slab_ang": ["Ti 2.45, Ti 2.68, Ti 2.77", "Ti 2.45, Ti 2.68, Ti 2.79", "Ti 2.45, Ti 2.68, Ti 2.77", "Ti 2.40, Ti 2.56", "Ti 2.40, Ti 2.56", "Ti 2.40, Ti 2.56"], "heights_over_the_clean_slab's_highest_atom_but_H_ang": [1.95, 1.95, 1.95, 1.85, 1.85, 1.85], "largest_move_of_a_slab_atom_but_H_ang": 0.25, "atoms'_Hirshfeld_moments_muB": [0.0, 0.0, 0.0, 0.0, 0.0, 0.0], "moment_of_the_cell_muB": 12.6, "work_function_eV": 4.26, "binding_within_the_cluster_lifted_off_and_frozen_eV": 11.81, "binding_of_that_frozen_cluster_to_the_slab_eV": 12.8, "distance_to_its_periodic_image_ang": 6.8, "atoms_from_its_middle_ang": ["Cu -1.08 -1.00 0.05", "Cu -0.33 1.44 0.05", "Cu 1.40 -0.43 0.05", "Cu 2.09 2.07 -0.05", "Cu -2.84 0.77 -0.05", "Cu 0.76 -2.85 -0.05"], "nearest_slab_atoms_ang": ["Ti 1.44 0.87 -2.03", "Ti 0.04 -1.68 -2.02", "Ti -1.47 0.80 -2.02", "Ti -4.49 0.84 -2.00", "Ti 1.53 -4.32 -2.00", "Ti 2.98 3.47 -1.99", "Ti 0.07 3.33 -1.80", "Ti -2.92 -1.61 -1.80", "Ti 2.85 -1.73 -1.80", "Ti -2.87 3.16 -1.73", "Ti -1.30 -4.09 -1.73", "Ti 4.19 0.91 -1.73"]}, "heaped": {"shape": "three-dimensional", "raised_atoms": 1, "distances_between_neighbours_ang": [2.41, 2.42, 2.42, 2.43, 2.53, 2.55, 2.58, 2.62, 2.62, 2.68], "each_atom's_nearest_in_the_slab_ang": ["Ti 2.51, Ti 2.62, Ti 2.67", "Ti 2.43, Ti 2.67, Ti 2.71", "Ti 2.51, Ti 2.60, Ti 2.68", "Ti 2.44, Ti 2.66, Ti 2.72", "Ti 3.95", "Ti 2.38, Ti 2.66, Ti 2.72"], "heights_over_the_clean_slab's_highest_atom_but_H_ang": [1.9, 1.95, 1.9, 1.94, 3.52, 1.92], "largest_move_of_a_slab_atom_but_H_ang": 0.19, "atoms'_Hirshfeld_moments_muB": [0.0, 0.0, 0.0, 0.0, 0.0, 0.0], "moment_of_the_cell_muB": 13.7, "work_function_eV": 4.35, "binding_within_the_cluster_lifted_off_and_frozen_eV": 11.42, "binding_of_that_frozen_cluster_to_the_slab_eV": 11.86, "distance_to_its_periodic_image_ang": 6.8, "atoms_from_its_middle_ang": ["Cu -1.25 0.67 -0.29", "Cu 1.29 -1.91 -0.24", "Cu 1.28 0.71 -0.28", "Cu -1.26 -1.91 -0.25", "Cu 0.02 -0.58 1.33", "Cu -0.08 3.02 -0.26"], "nearest_slab_atoms_ang": ["Ti 0.02 1.78 -2.29", "Ti 1.47 -0.71 -2.35", "Ti -1.43 -0.72 -2.37", "Ti -1.42 4.33 -2.14", "Ti 0.02 -3.23 -2.18", "Ti -2.82 1.83 -2.12", "Ti 2.87 1.82 -2.13", "Ti 2.84 -3.18 -2.08", "Ti -2.80 -3.19 -2.08", "Ti 1.44 4.31 -2.11"]}}, "lone_adatom": {"binding_against_the_free_atom_eV": {"PBEsol": 3.88, "r²SCAN+rVV10": 3.61, "RPBE": 3.04}, "in_PBEsol": {"each_atom's_nearest_in_the_slab_ang": ["Ti 2.51, Ti 2.51, Ti 2.53"], "heights_over_the_clean_slab's_highest_atom_but_H_ang": [1.81], "largest_move_of_a_slab_atom_but_H_ang": 0.09, "atoms'_Hirshfeld_moments_muB": [0.0], "moment_of_the_cell_muB": 15.2, "work_function_eV": 4.4}}, "free_atom's_unpaired_electrons": {"PBEsol": 1.0, "r²SCAN+rVV10": 1.0, "RPBE": 1.0}, "bulk_metal_cohesive_energy_eV": {"PBEsol": 4.08, "r²SCAN+rVV10": 4.14, "RPBE": 3.04}, "clean_slab_in_PBEsol": {"work_function_eV": 4.47}, "other_runs": "Those of the lone adatom, the clean slab and the other references are in this pair's record of two atoms, and each smaller cluster's in its own.", "notes_on_the_results": {"doubts": ["With 5 Cu a learned potential gave a lower structure that came too near its periodic image, such as an endless chain, so a larger cell may hold a lower and longer shape.", "The program questioned the state or energy of the lone adatom in PBEsol (unconfirmed_state), the flat cluster of 5 in PBEsol (unconfirmed_state), the heaped cluster of 5 in PBEsol (unconfirmed_state), the flat cluster in PBEsol (unconfirmed_state), the heaped cluster in PBEsol (unconfirmed_state) and the clean slab in PBEsol (unconfirmed_state).", "The clean slab is magnetic in PBEsol, r²SCAN+rVV10 and RPBE, which may be an artefact, and the energies there include whatever of that magnetism the metal quenches."]}, "run_times": ["search for a cluster's structures on the learned potential PET-MAD-S v1.6.0 (70 atoms): 785 s on 8 vCPUs (AMD EPYC).", "search for a cluster's structures on the learned potential PET-OMat-S v1.0.0 (70 atoms): 229 s on 8 vCPUs (Intel Xeon).", "PBEsol points of a first look at a cluster (first steps chosen on PET-MAD-S v1.6.0, corrected to them), in the DFT code, 11 runs (70 atoms): 228 to 609 s each on 8 vCPUs (AMD EPYC, Intel Xeon).", "PBEsol points of a first look at a cluster (first steps chosen on PET-OMat-S v1.0.0, corrected to them), in the DFT code, 9 runs (70 atoms): 183 to 635 s each on 8 vCPUs (AMD EPYC, Intel Xeon).", "PBEsol points that relax a cluster (first steps chosen on PET-OMat-S v1.0.0, corrected to them), in the DFT code, 2 runs (70 atoms): 952 to 1,007 s each on 8 vCPUs (AMD EPYC, Intel Xeon).", "PBEsol points that relax a cluster, with the search for lower states (first steps chosen on PET-OMat-S v1.0.0, corrected to them), in the DFT code, 2 runs (70 atoms): 1,411 to 1,666 s each on 16 vCPUs (AMD EPYC, Intel Xeon).", "PBEsol points that relax a cluster, with the search for lower states (first steps chosen on PET-MAD-S v1.6.0, corrected to them), in the DFT code, 2 runs (70 atoms): 1,352 to 1,428 s each on 16 vCPUs (AMD EPYC).", "r²SCAN+rVV10 points that relax a cluster, with the search for lower states (first steps chosen on PET-OMat-S v1.0.0, corrected to them), in the DFT code, 2 runs (70 atoms): 1,126 to 1,370 s each on 16 vCPUs (Intel Xeon).", "RPBE points that relax a cluster, with the search for lower states (first steps chosen on PET-OMat-S v1.0.0, corrected to them), in the DFT code, 2 runs (70 atoms): 488 to 928 s each on 16 vCPUs (AMD EPYC, Intel Xeon).", "PBEsol single points of a cluster lifted off its slab, with the search for lower states, in the DFT code, 2 runs (6 atoms): 11 to 22 s each on 8 vCPUs (AMD EPYC)."]}